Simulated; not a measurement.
{"formula": "Bi7Nb3O18", "space_group": "P1", "property": "surface energy and band edges", "of": {"face": "(1 0 -1)", "terminations": ["half a plane of O, with 2 O at 0.28 Å and 4 O at 1.35 Å beneath it as cut", "half a plane of O, with 4 O at 0.18 Å beneath it as cut"]}, "method": {"name": "r²SCAN on a slab", "program": "dft"}, "notes": ["The cut leaves half of one plane on each side, and a face that ends in a whole plane can have very different values.", "The slab's two sides differ, so its energy and stress are their means, and any pair of numbers is in the order of the terminations.", "The slab is bare and stoichiometric. A learned potential (PET-OMat) chose its cut and starting positions, from which r²SCAN relaxed it, with its middle held.", "The values leave out spin–orbit coupling."], "caution": "Some of these results are doubtful; see the notes after them.", "structure": {"cell": {"a": 6.668, "b": 7.623, "c": 16.656, "alpha": 103.24, "beta": 94.14, "gamma": 89.88}, "sites": [["Bi", "1a", 0, 0, 0], ["Bi", "1a", 0.0015, 0.4763, 0.9748], ["Bi", "1a", 0.1232, 0.5371, 0.6171], ["Bi", "1a", 0.1406, 0.034, 0.585], ["Bi", "1a", 0.2925, 0.9032, 0.7952], ["Bi", "1a", 0.3558, 0.3866, 0.7932], ["Bi", "1a", 0.4653, 0.7543, 0.0148], ["Bi", "1a", 0.4717, 0.2506, 0.0156], ["Bi", "1a", 0.6207, 0.8027, 0.6151], ["Bi", "1a", 0.6341, 0.2884, 0.5858], ["Bi", "1a", 0.6558, 0.0942, 0.1995], ["Bi", "1a", 0.7116, 0.5876, 0.1878], ["Bi", "1a", 0.9094, 0.7052, 0.4107], ["Bi", "1a", 0.9807, 0.2176, 0.4032], ["Nb", "1a", 0.1827, 0.8373, 0.1869], ["Nb", "1a", 0.1871, 0.3336, 0.1899], ["Nb", "1a", 0.4289, 0.4612, 0.4153], ["Nb", "1a", 0.4283, 0.9552, 0.409], ["Nb", "1a", 0.828, 0.6408, 0.7931], ["Nb", "1a", 0.832, 0.1337, 0.7889], ["O", "1a", 0.1171, 0.5028, 0.4337], ["O", "1a", 0.1224, 0.9274, 0.4429], ["O", "1a", 0.1278, 0.5774, 0.7581], ["O", "1a", 0.1327, 0.1736, 0.7752], ["O", "1a", 0.1322, 0.5953, 0.1989], ["O", "1a", 0.1592, 0.312, 0.0578], ["O", "1a", 0.1628, 0.7367, 0.0595], ["O", "1a", 0.2405, 0.0745, 0.1568], ["O", "1a", 0.2865, 0.8257, 0.6622], ["O", "1a", 0.3016, 0.9282, 0.2965], ["O", "1a", 0.3054, 0.9779, 0.9635], ["O", "1a", 0.3088, 0.3613, 0.2959], ["O", "1a", 0.3125, 0.4678, 0.9316], ["O", "1a", 0.3326, 0.3179, 0.644], ["O", "1a", 0.3511, 0.217, 0.4355], ["O", "1a", 0.4593, 0.9723, 0.5348], ["O", "1a", 0.4656, 0.6941, 0.39], ["O", "1a", 0.4696, 0.562, 0.5333], ["O", "1a", 0.4891, 0.3628, 0.1545], ["O", "1a", 0.4911, 0.7858, 0.1557], ["O", "1a", 0.5519, 0.0939, 0.8005], ["O", "1a", 0.5569, 0.6995, 0.7945], ["O", "1a", 0.6403, 0.0342, 0.0708], ["O", "1a", 0.6926, 1.0045, 0.3986], ["O", "1a", 0.6964, 0.3936, 0.3994], ["O", "1a", 0.7347, 0.5231, 0.0625], ["O", "1a", 0.7759, 0.1363, 0.6702], ["O", "1a", 0.7879, 0.5348, 0.6638], ["O", "1a", 0.8018, 0.4079, 0.8187], ["O", "1a", 0.8816, 0.7772, 0.5374], ["O", "1a", 0.8963, 0.8797, 0.7609], ["O", "1a", 0.9068, 0.1592, 0.9102], ["O", "1a", 0.9094, 0.8968, 0.1963], ["O", "1a", 0.9101, 0.2941, 0.2004], ["O", "1a", 0.9254, 0.7499, 0.9043], ["O", "1a", 0.9693, 0.2602, 0.5312]], "relaxed_in": "r²SCAN", "starting_structure": "a guess, made by putting other elements into another crystal's structure, and relaxing or resizing it with learned potentials", "slab": {"atoms": 168, "thickness_A": 18.9, "surface_cell": {"a": 7.62, "b": 17.49, "gamma": 102.6}}}, "values": {"mean_surface_energy_J_per_m2": null, "ionisation_energy_eV": null, "electron_affinity_eV": null}, "ground_state": {"method": "r²SCAN", "program": "dft", "energy_above_hull_meV_per_atom": 1, "magnetic_order": "none"}, "notes_on_the_results": {"notes": ["More than 3.5 Å below the face, neighbouring atoms move 0.5 Å against each other as the slab relaxes, so it may no longer be a piece of this crystal. So its figures are unreliable, and none is given as a value.", "The cut breaks 7.7 Bi–O (2.25 to 2.67 Å) and 2.3 Nb–O (1.90 to 2.18 Å) bonds per nm², besides 3.8 Bi–O (2.73 to 2.97 Å) contacts, for the two new faces together.", "The remaining notes are on the crystal's structure and ground state.", "Without spin–orbit coupling, a wide gap in r²SCAN of an oxide of Bi is typically within about 10% of the measured edge of absorption."], "on_the_method": {"known_error": "None applies, since it gives no value."}}, "run_times": {"this_property": ["The learned potential PET-OMat, first guess at the structure, which DFT may not use (56 atoms): 18 s on 4 vCPUs (AMD EPYC).", "The learned potential PET-OMat, screening and relaxations of candidate slabs, 6 runs: from 4.0 min (at most 128 atoms, 1 face) to 20 min (at most 128 atoms, 9 faces) on 16 vCPUs (AMD EPYC), summing to 48 min.", "r²SCAN single point, 35 runs: from 36 s (56 atoms, 18 k-points) to 27 min (168 atoms, 36 k-points, cell with vacuum) on 16 vCPUs, summing to 4.8 h.", "r²SCAN relaxation in a fixed cell, 4 runs (3 k-points, cell with vacuum): from 76 s (112 atoms, 9 steps) to 3.4 min (168 atoms, 9 steps) on 16 vCPUs, summing to 9.6 min.", "r²SCAN single point with band energies, 4 runs: from 18 s (56 atoms, 9 k-points, bands at 1 k-point) to 13 min (168 atoms, 6 k-points, bands at 17 k-points, cell with vacuum) on 16 vCPUs, summing to 19 min.", "HSE06 single point with band energies (56 atoms, 12 k-points, bands at 2 k-points): 2.3 min on 32 vCPUs (Intel Xeon).", "HSE06 single point (112 atoms, 2 k-points, cell with vacuum): 4.9 min on 16 vCPUs (Intel Xeon).", "Together these used 100 vCPU-hours.", "These runs were for 10 cuts of its faces together."]}}